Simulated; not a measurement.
{"formula": "Ra2ScTaO6", "space_group": "Fm-3m", "property": "band gap", "method": {"name": "HSE06, without phonons or spin–orbit coupling, but for the values that name the coupling", "program": "dft"}, "notes": ["The change that spin–orbit coupling makes to the gap is from HSE06 made self-consistent with it.", "The remaining notes are on the crystal's structure and ground state.", "Nearly all the compounds of Ra from which the hull is built are copies of like elements' compounds, so a missing competing phase is likelier than usual."], "values": {"band_gap_eV": 4.7, "gap_type": "direct", "valence_top_at": "Γ", "conduction_bottom_at": "Γ", "least_direct_gap_eV": 4.7, "band_gap_with_spin_orbit_eV": 4.55, "least_direct_gap_with_spin_orbit_eV": 4.55}, "structure": {"cell": {"a": 8.333}, "sites": [["Ra", "8c", 0.25, 0.25, 0.25], ["Sc", "4a", 0, 0, 0], ["Ta", "4b", 0.5, 0.5, 0.5], ["O", "24e", 0.2585, 0, 0]], "relaxed_in": "r²SCAN", "starting_structure": "a guess, made by putting other elements into another crystal's structure, with its cell estimated from like compounds, by learned potentials and a fit to DFT's volumes"}, "ground_state": {"method": "r²SCAN", "program": "dft", "energy_above_hull_meV_per_atom": 0, "band_gap_eV": 3.63, "band_gap_with_spin_orbit_eV": 3.52, "magnetic_order": "none"}, "notes_on_the_results": {"on_the_method": {"known_error": "In our tests on 35 oxides of early transition metals to which it gave over 4 eV, HSE06's gap was always wider than the measured one, mostly an edge of absorption, by 1.0 eV on average."}}, "run_times": {"this_property": ["HSE06 single point, 2 runs (10 atoms): 4 s (3×3×3 k-mesh) and 19 s (4×4×4 k-mesh) on 16 vCPUs.", "HSE06+SOC single point (10 atoms, 3×3×3 k-mesh): 93 s on 16 vCPUs (Intel Xeon).", "Together these used 31 vCPU-minutes."]}}